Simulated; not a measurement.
{"series": "Pairs of Na on a site of Ca with a defect on a site of Ca in fluorite-type CaF2, at the charge 0", "what_changes": "the partner", "about": "These values are gathered from the members' own records, and the series may have further members that aren't given here. A pair of members is compared in the methods that have both. The methods disagree on it if two put it in opposite orders, each by more than any stated margin, and it's otherwise too close to tell if one is within that margin. Signs are counted likewise. A percentage is null where the mean size is within the margin. Agreement between methods doesn't show that they're right.", "quantities": [{"quantity": "the relaxation volume, in Å³", "methods_and_checks": ["Plane-wave PAW DFT, from supercells' stresses, with each method on its own lattice. Against measurements, and as a share of their mean size, HSE06 missed the volumes of 12 dopants in Si, Ge, GaAs and diamond by 20% on average, the pressure shifts of 16 levels in Si, Ge, GaAs and InP by 19%, and the traceless dipoles of 6 defects in Si and diamond by 26%, with every clear sign right. Most of those levels' shifts are largely the band's own. No other host was checked, and so no oxide or nitride."], "members": [{"member": "La on a site of Ca", "HSE06": 11.1, "DD-r²SCAN": 10.8, "r²SCAN": 10.7}, {"member": "Na on a site of Ca", "HSE06": 6.0, "DD-r²SCAN": 3.8, "r²SCAN": 3.6}, {"member": "Y on a site of Ca", "HSE06": 0.7, "DD-r²SCAN": 0.4, "r²SCAN": 0.5}], "agreement": {"margin": 0.7, "all methods": {"on_each_member's_sign": {"agree": 2, "disagree": 0, "too_close_to_tell": 1}, "on_each_pair's_order": {"agree": 3, "disagree": 0}}, "DD-r²SCAN against HSE06": {"on_each_member's_sign": {"agree": 2, "disagree": 0, "too_close_to_tell": 1}, "on_each_pair's_order": {"agree": 3, "disagree": 0}, "mean_difference": -0.933, "mean_absolute_difference_as_percent_of_the_mean_size": 15.7, "mean_absolute_difference_in_changes_between_members_as_percent_of_their_mean_size": 18.3}, "r²SCAN against HSE06": {"on_each_member's_sign": {"agree": 2, "disagree": 0, "too_close_to_tell": 1}, "on_each_pair's_order": {"agree": 3, "disagree": 0}, "mean_difference": -1.0, "mean_absolute_difference_as_percent_of_the_mean_size": 16.9, "mean_absolute_difference_in_changes_between_members_as_percent_of_their_mean_size": 21.2}}}]}